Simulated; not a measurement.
{"reaction": "AlH(CH3)2 + H2 → AlH2(CH3) + CH4", "what": "Hydrogenolysis in the gas: one H of H2 takes the place of CH3 on Al, and that leaves with the other.", "about": "One reaction of two uncharged molecules in the gas. The first is a precursor for atomic layer or chemical vapour deposition, a fragment of one or the product of its earlier exchanges, and the other a co-reactant, etchant, by-product or radical that it may meet. Such reactions run where doses overlap, and are only analogues of those on a surface. The reaction was listed by rule, so the same pair may react faster in another way, and its molecules may never have been made. Each is taken as a monomer, though some, such as BH3 and many of Al's, dimerise. Formulas show which atoms are joined, and no multiple bonds.", "method": {"program": "PySCF 2.15.1, in Gaussian basis sets with density fitting. Elements beyond Kr have scalar-relativistic core potentials, and lighter ones no relativity.", "search": "The learned potential OrbMol-v2 searched each molecule's shapes, conformers and spins. It sought the path from random guesses with the bonds half made, and by drawing the free molecules together, and followed each saddle down on both sides. Isomers of one complex are taken to interconvert freely.", "structures": "The lowest few forms of each molecule and the lowest path's saddles were relaxed in ωB97X-D3(BJ), in def2-TZVP with def2-SVP on C and H. So were that path's intermediates, and the reactants' complex and the deepest one where the potential binds them by over 34 kJ/mol, in one whole spin. That functional also gave the harmonic vibrations (by finite differences), the dipoles, the Mayer bond orders and the Hirshfeld charges, whose free atoms are spherical, spin-restricted Hartree–Fock ones.", "energies": "Single points on those structures in def2-TZVPD, with no counterpoise correction. ωB97M-V is the main method, and each molecule has the spin that is lowest in it. Open shells are unrestricted, and so is a singlet saddle, pair's complex or molecule with a partly filled d shell, where ωB97X-D3(BJ) finds that lower. Those states were tested for stability only in that functional, from which the others start. The d⁰ molecules of Cr, Ru and Os were tested too, unless a doubt says otherwise, but are taken as open shells only where all four functionals prefer that by 8 kJ/mol or more, since exact exchange favours it. Other singlet molecules are restricted and untested. r²SCAN has no exact exchange, and usually puts barriers too low. Spin–orbit coupling is left out, but for the levels of free O, OH and halogen atoms, which are from separate first-order PBE0 runs in our DFT code.", "CCSD(T)": "On restricted Hartree–Fock orbitals with a frozen core, in def2-TZVPP, plus MP2's change on going to def2-QZVPP. It isn't extrapolated to a complete basis. Transition metals' outer s and p shells, and the d shells of Ga to Br and In to I, are correlated in these valence bases with no counterpoise correction, which overbinds their saddles and complexes (by up to 26 kJ/mol, or 39%, in a few tests in MP2).", "thermal_terms": "Ideal gases at 1 bar, of rigid rotors with unscaled harmonic vibrations, each in one conformer. The entropy of modes under about 100 cm⁻¹ is damped by Grimme's formula. All the methods share these terms.", "rates": "Transition-state theory from the free reactants over each saddle, with Eckart's tunnelling. That is in series with their meeting, as hard spheres 5 Å across, and with the products' parting, by detailed balance with such a meeting (or for a single product, with its falling apart at kT/h). They're forward rates, in the limit of high pressure, with any complex in a steady state. An error of 10 kJ/mol changes one eightfold at 300 °C. The shared entropies' error can be tenfold too, and isn't in the spread."}, "known_errors": ["Against measurements on small molecules, ωB97M-V missed three of our five marks. Its reaction enthalpies are off by 7 kJ/mol on average (8%) in 27 cases with no transition metal, which passed, and by 20 (24%) in 14 with one, which missed. Its 16 rates of abstraction are off threefold on average, which passed. Its 12 other rates are off twentyfold, and their changes between like cases by 106%, which missed. The worst are its only two of transition metals: Ti(NMe2)4 with NH3 is ten million times too slow, for no known reason, and Fe(CO)4 with H2, which changes spin, 20,000 times too fast. Its 20 activation energies are off by 7 kJ/mol (42%), which missed. In that order CCSD(T), which lacks that Ti case, is off by 6%, 16%, elevenfold, eightfold and 21%. Four more cases have no calculated rate. Nearly all the rates are of silanes and germanes, and none is of Mo, W, Ru, Rh or Ir, nor of an exchange between centres, a silylation, an addition to an oxo or a transfer of O.", "In 47 random cases with a rate, most of them small, a separate search from other random starts gave one over ten times higher in 1 (2%), by 300,000 times, and over ten times lower in 2.", "DFT refines only the potential's lowest saddle for a stage, unless that fails. "], "molecules": {"AlH(CH3)2": {"spin": "singlet", "reacting_bonds": ["Al–C 1.95 Å, order 1.06"], "charges_e": ["Al +0.55"], "dipole_D": 0.75, "symmetry_number": 2}, "H2": {"spin": "singlet", "reacting_bonds": ["H–H 0.76 Å, order 1.00"], "dipole_D": 0.0, "symmetry_number": 2}, "AlH2(CH3)": {"spin": "singlet", "reacting_bonds": ["Al–H 1.59 Å, order 0.95"], "charges_e": ["Al +0.52"], "dipole_D": 0.82, "symmetry_number": 2}, "CH4": {"spin": "singlet", "reacting_bonds": ["H–C 1.10 Å, order 1.00"], "dipole_D": 0.0, "symmetry_number": 12}}, "reaction_enthalpy_at_298_K_kJ_mol": {"ωB97M-V": -13.0, "PW6B95-D3(BJ)": -14.6, "PBE0-D3(BJ)": -13.6, "r²SCAN-D4": -9.7, "CCSD(T)": -13.7, "range": "4.9 kJ/mol, 38% of their mean size", "signs": "agree"}, "of_which_zero_point_kJ_mol": 14.7, "reaction_entropy_at_298_K_J_mol_K": 8.8, "ωB97M-V_reaction_free_energy_at_1_bar_kJ_mol": {"100 °C": -16.5, "200 °C": -17.2, "300 °C": -17.6, "400 °C": -17.8}, "paths": [{"whole_spin": "singlet", "tries": 192, "path": "The lowest found. A lower one may exist.", "stages": [{"saddle_between": "the reactants' complex and the products' complex, by descents in DFT", "imaginary_mode_cm-1": "1399i", "enthalpy_over_the_free_reactants_at_298_K_kJ_mol": {"ωB97M-V": 111.3, "PW6B95-D3(BJ)": 105.5, "PBE0-D3(BJ)": 92.4, "r²SCAN-D4": 89.3, "CCSD(T)": 115.6, "range": "26.3 kJ/mol, 26% of their mean size", "signs": "agree"}, "of_which_zero_point_kJ_mol": 14.8, "entropy_at_298_K_J_mol_K": -121.4, "parting": ["Al–C 2.13 Å, order 0.65", "H–H 1.06 Å, order 0.39"], "forming": ["Al–H 1.75 Å, order 0.47", "H–C 1.48 Å, order 0.30"], "other_bonds_between_the_two": ["Al–H 1.66 Å, order 0.30"], "charge_on_the_first_reactants_atoms_e": 0.02, "structure_Å": "Al 0.00 0.00 0.00; C 1.87 -0.18 0.52; H 2.54 0.21 -0.26; H 2.07 0.39 1.45; H 2.15 -1.22 0.72; C -0.36 1.94 -0.80; H 0.40 2.43 -1.43; H -0.24 2.36 0.21; H -1.36 2.23 -1.15; H -1.30 -0.49 0.76; H -0.30 0.63 -1.51; H -0.20 -0.40 -1.69"}]}], "rates": {"°C": [100, 200, 300, 400], "log10_rate_constant_cm3_per_molecule_and_s": {"ωB97M-V": [-27.6, -24.5, -22.3, -20.8], "PW6B95-D3(BJ)": [-26.8, -23.8, -21.8, -20.3], "PBE0-D3(BJ)": [-25.0, -22.4, -20.6, -19.3], "r²SCAN-D4": [-24.6, -22.0, -20.3, -19.1], "CCSD(T)": [-28.2, -24.9, -22.7, -21.1], "range": [3.6, 2.9, 2.4, 2.0]}, "ωB97M-V_log10_chance_per_collision": [-18.8, -15.7, -13.6, -12.1], "ωB97M-V_limited_at_300_°C_by": "a saddle", "ωB97M-V_tunnelling_factor_at_the_highest_saddle": [4.9, 2.4, 1.8, 1.5]}, "run_times": ["search over shapes, conformers and spins, with the learned potential OrbMol-v2, 4 runs (2 to 10 atoms): 9 to 23 s each on 4 vCPUs (AMD EPYC, Intel Xeon).", "ωB97X-D3(BJ) relaxations and vibrations, and single points in four functionals, in PySCF, 4 runs (2 to 10 atoms): 8 to 106 s each on 4 vCPUs (AMD EPYC).", "search for a reaction's path, with the learned potential OrbMol-v2, 2 runs (12 atoms): 270 to 422 s each on 16 vCPUs (AMD EPYC).", "ωB97X-D3(BJ) saddle search and vibrations, and single points in four functionals, in PySCF (12 atoms): 535 s on 4 vCPUs (Intel Xeon).", "CCSD(T) in a triple-zeta basis, and MP2 in that and a quadruple-zeta one, in PySCF (12 atoms): 185 s on 8 vCPUs (AMD EPYC).", "CCSD(T) in a triple-zeta basis, and MP2 in that and a quadruple-zeta one, in PySCF, 4 runs (2 to 10 atoms): 4 to 158 s each on 4 vCPUs (AMD EPYC)."]}